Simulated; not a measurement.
{"series": "Re at the grain boundaries of W (bcc)", "what_changes": "the boundary", "about": "These values are gathered from the members' own records, and the series may have further members that aren't given here. A pair of members is compared in the methods that have both. The methods disagree on it if two put it in opposite orders, each by more than any stated margin, and it's otherwise too close to tell if one is within that margin. Signs are counted likewise. A percentage is null where the mean size is within the margin. Agreement between methods doesn't show that they're right.", "quantities": [{"quantity": "segregation energy, in eV: the guest's lowest form at the boundary less its lowest in the bulk, so negative where it's bound", "methods_and_checks": ["r²SCAN relaxations, from a learned potential's search, with the other methods as single points on those structures, scaled to their own lattices. They're at 0 K, with one guest in a small periodic cell. In our tests on 14 cases in metals, twice the area moved the lowest segregation energy by 0.04 eV on average (6% of the mean size, and at most 0.20 eV), and the change in the work of separation by 0.05 eV on average (5% of the mean size, and at most 0.39 eV). Harder searches on other potentials found a form over 0.05 eV lower, in the bulk or at the boundary, in none of 40 random cases, and on the faces in 1 of 40. This sort missed its lab check, of segregation energies in metals. Differences between guests' enthalpies in one metal were off by 0.43 eV, or 139% of their measured size. The median of three of our higher-energy boundaries stood for a polycrystal. Ours is the lowest site's energy at 0 K, while a measurement is made hot, and averages over many sites."], "members": [{"member": "Σ3 (112)[1-10] symmetric tilt boundary", "r²SCAN": -0.25, "PBEsol": -0.25, "RPBE": -0.25}, {"member": "Σ5 (310)[001] symmetric tilt boundary", "r²SCAN": -0.4, "PBEsol": -0.39, "RPBE": -0.39}, {"member": "Σ3 (111)[1-10] symmetric tilt boundary", "r²SCAN": -0.73, "PBEsol": -0.71, "RPBE": -0.69}, {"member": "Σ9 (114)[1-10] symmetric tilt boundary", "r²SCAN": -0.77, "PBEsol": -0.73, "RPBE": -0.73}, {"member": "Σ5 (210)[001] symmetric tilt boundary", "r²SCAN": -0.57, "PBEsol": -0.57, "RPBE": -0.56}], "agreement": {"margin": 0.05, "all methods": {"on_each_member's_sign": {"agree": 5, "disagree": 0}, "on_each_pair's_order": {"agree": 9, "disagree": 0, "too_close_to_tell": 1}}, "PBEsol against r²SCAN": {"on_each_member's_sign": {"agree": 5, "disagree": 0}, "on_each_pair's_order": {"agree": 9, "disagree": 0, "too_close_to_tell": 1}, "mean_difference": 0.014, "mean_absolute_difference_as_percent_of_the_mean_size": 2.6, "mean_absolute_difference_in_changes_between_members_as_percent_of_their_mean_size": 7.3}, "RPBE against r²SCAN": {"on_each_member's_sign": {"agree": 5, "disagree": 0}, "on_each_pair's_order": {"agree": 9, "disagree": 0, "too_close_to_tell": 1}, "mean_difference": 0.02, "mean_absolute_difference_as_percent_of_the_mean_size": 3.7, "mean_absolute_difference_in_changes_between_members_as_percent_of_their_mean_size": 8.0}}}, {"quantity": "change in the ideal work of separation, in eV for each guest, when the boundary is parted into two free faces, with the guest in its lowest form on or just under either face", "methods_and_checks": ["r²SCAN relaxations, from a learned potential's search, with the other methods as single points on those structures, scaled to their own lattices. They're at 0 K, with one guest in a small periodic cell. In our tests on 14 cases in metals, twice the area moved the lowest segregation energy by 0.04 eV on average (6% of the mean size, and at most 0.20 eV), and the change in the work of separation by 0.05 eV on average (5% of the mean size, and at most 0.39 eV). Harder searches on other potentials found a form over 0.05 eV lower, in the bulk or at the boundary, in none of 40 random cases, and on the faces in 1 of 40. This sort passed its lab check, of the sign of a guest's effect on cohesion in metals. Most of those measurements are loose, and the size of the change is unchecked."], "members": [{"member": "Σ3 (112)[1-10] symmetric tilt boundary", "r²SCAN": -0.16, "PBEsol": -0.12, "RPBE": -0.17}, {"member": "Σ5 (310)[001] symmetric tilt boundary", "r²SCAN": 0.1, "PBEsol": 0.11, "RPBE": 0.07}, {"member": "Σ3 (111)[1-10] symmetric tilt boundary", "r²SCAN": 0.13, "PBEsol": 0.17, "RPBE": 0.13}, {"member": "Σ9 (114)[1-10] symmetric tilt boundary", "r²SCAN": 0.34, "PBEsol": 0.33, "RPBE": 0.29}, {"member": "Σ5 (210)[001] symmetric tilt boundary", "r²SCAN": 0.09, "PBEsol": 0.14, "RPBE": 0.05}], "agreement": {"margin": 0.05, "all methods": {"on_each_member's_sign": {"agree": 4, "disagree": 0, "too_close_to_tell": 1}, "on_each_pair's_order": {"agree": 7, "disagree": 0, "too_close_to_tell": 3}}, "PBEsol against r²SCAN": {"on_each_member's_sign": {"agree": 5, "disagree": 0}, "on_each_pair's_order": {"agree": 7, "disagree": 0, "too_close_to_tell": 3}, "mean_difference": 0.026, "mean_absolute_difference_as_percent_of_the_mean_size": 18.3, "mean_absolute_difference_in_changes_between_members_as_percent_of_their_mean_size": 14.4}, "RPBE against r²SCAN": {"on_each_member's_sign": {"agree": 4, "disagree": 0, "too_close_to_tell": 1}, "on_each_pair's_order": {"agree": 7, "disagree": 0, "too_close_to_tell": 3}, "mean_difference": -0.026, "mean_absolute_difference_as_percent_of_the_mean_size": 15.9, "mean_absolute_difference_in_changes_between_members_as_percent_of_their_mean_size": 12.5}}}]}